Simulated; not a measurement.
{"film": "amorphous Ga–Zn oxide (Ga:Zn = 2:1)", "defect": "one F in place of an O", "method": "Plane-wave PAW DFT in our DFT code, at the one k-point (¼, ¼, ¼) and at the film's own fixed lattice. r²SCAN found the structures, with the middle of a smooth cutoff at 330 eV in the searches and then at 540 eV. HSE06, DD-PBE0 and HISS are single points at those structures, at 510 eV. DD-PBE0 has 1/ε∞ = 0.313 of exact exchange, by the film's calculated ε∞, and HISS is a double range-separated hybrid. An even number of electrons was relaxed without spin, and then tested for a lower magnetic state in r²SCAN, but not in the hybrids. \"HSE06, relaxed\" is no single point, but has each structure converged again in HSE06. At each charge DFT relaxed starting structures about the site. Where a first round of those gave a form of the wanted sort, with an even number of electrons, a learned potential proposed more. The lowest form of that sort was taken, which needn't be the lowest in the cell. Where hops were searched, it then settled, step by step, into any lower minimum that it reaches with its charge kept, either over less than 0.2 eV or, if that minimum is no hop away, by a way no higher than its lowest hop. The film wasn't annealed about it. At +1 it's the ion F⁻ at the chosen O's site, or within 2.5 Å of it. At −1, r²SCAN searched for a form that traps two further electrons on metals, of which one lies within 4.2 Å of that site or of the ion. Where there is none, or the level (+1/−1) lies over the conduction edge, it's a shallow donor as far as this search shows, and any such trap is at most metastable. Its starts had the ion at or beside its site, so that form and level are for an ion that has had no time to diffuse away. Parting into a neutral vacancy and a distant ion is often lower, and is estimated apart, where both were calculated. That adds the vacancy's formation energy to that of the added ion that is its cell's lowest in r²SCAN, with no interaction or barrier. Charge 0 wasn't searched, since all three traps of one electron that we tested gave it to the band in a larger cell. A hop moves the defect by over 1.5 Å, or changes which anions are bonded to each other. It keeps its charge all the way, and in r²SCAN has a barrier back of at least 0.15 eV. Ways on which the charge leaves for a band weren't aimed at, and don't count. A move of under 2.5 Å counts only if the ion both loses a metal and gains one. Changing places with an O was hardly searched. A hop may only cross the void that it's in, and leaving that can take several times as much, so the lowest doesn't show how mobile it is. Its hops were aimed at places between the film's atoms. Most leave its own site vacant, though an O may move in. Those by way of a second vacancy, which may be far lower, weren't searched. A hop's barrier is r²SCAN's highest saddle over the start, with no zero-point energy or correction for images. Where it has several, those within 0.1 eV of that one were tested too, and some lower ones, as where its prefactor is large. Its rate adds the waiting time over any of them that lengthens the wait by a quarter or more in some method. An untested one may still be the slowest. A rate is along that one way, and counts no time in any minimum but the start. A hop's end may fall further. A single hop may be undone, so these aren't the activation energies of diffusion. Rates are from harmonic transition-state theory with quantum modes and no thermal expansion, times Skodje and Truhlar's tunnelling factor for a parabolic barrier. A prefactor is one saddle's rate divided by exp(−barrier/kT), so it includes the zero-point energy, which the barrier leaves out. Every method's rate has r²SCAN's prefactor, in which any other mode within 15 cm⁻¹ of zero counts as 15. A hop is a site's lowest of its sort in r²SCAN, even where the defect would sooner ionise. A site has no value where none of that sort was converged, and may have none where its search suggests a lower one, so those that have one needn't be typical. Nor has it one in a method in which the hop is shallow, with a filled level at its start or a counted saddle over the conduction edge or within 0.3 eV of it. Of a site's hops that end with the same sort of bonds among anions, only the lowest counts, and none does where a lower way was left unjoined. Two sites that lead to one form and hop count once. Each quantity is over the sites that have it in all the methods shown, if there are at least four, and a method that lacks over a fifth of its sites isn't shown. Any groups are by the metals about the defect's anion at the start.", "film's_making": "The film is modelled by 8 cubic, periodic and stoichiometric cells of 168 atoms, with no surface and no hydrogen of their own. A learned potential cooled each from a melt, at 10 K/ps from 1,900 to 700 K, at no pressure. r²SCAN relaxed the cells to zero pressure, though a cube keeps a shear stress of about 1 GPa, and aged them: it put a vacancy (neutral, and +2) or a proton at each O, or a hydride beside each metal atom, relaxed, undid that and relaxed again, and kept any form that was over 0.04 eV lower with no O–O or metal–metal bond. A wider search can still find lower ones. A sputtered or ALD film isn't made so, and its structure may differ.", "known_errors": {"hops": "At 14 sites of seven such defects in two compositions, r²SCAN's search was repeated with about twice the starts and paths. Two, of F and Cl in an O's place, found lower starts and hadn't ended. Of the others' 14 lowest barriers, eight stayed within 0.05 eV, and six fell, by 3 to 23%, so a lower hop is often missed. Converged again in cells four times as large, in r²SCAN at the lower cutoff, 13 barriers moved by 0.06 eV (root mean square; 4% of their mean), and one of them by about 20%. Another, which moves 26 atoms, didn't converge there. At the same structures, 94 r²SCAN barriers, none of them O₂'s, differed in VASP by 0.05 eV (root mean square; 4% of their mean), and the oxide ion's by 9%. Against the RPA at the same structures, 131 barriers of F, Cl, N₂ and the oxide ion differed by 8% in r²SCAN, 4% in HSE06, 5% in DD-PBE0 and 14% in HISS (root mean squares, over their mean of 1.3 eV). These defects' prefactors weren't tested, and nor was the harmonic approximation."}, "lab_check": {"hops": "We know of no measured barrier or rate that is surely this defect's, so these values are unchecked."}, "density_g/cm³": 5.08, "sites": "16 in 8 cells, each an O that was chosen at random, apart from its cell's others", "sites_at_which_a_hop_was_found,_by_charge": {"+1": 16}, "the barrier of the lowest hop found at charge +1 (F moves to another place), in eV": {"sites": 16, "mean": {"r²SCAN": 1.53, "HSE06": 1.56, "DD-PBE0": 1.59, "HISS": 1.67, "HSE06, relaxed": 1.56}, "standard_deviation": {"r²SCAN": 0.36, "HSE06": 0.35, "DD-PBE0": 0.35, "HISS": 0.36, "HSE06, relaxed": 0.35}, "least": {"r²SCAN": 0.95, "HSE06": 0.99, "DD-PBE0": 1.02, "HISS": 1.08, "HSE06, relaxed": 0.99}, "most": {"r²SCAN": 2.18, "HSE06": 2.19, "DD-PBE0": 2.21, "HISS": 2.29, "HSE06, relaxed": 2.19}, "HSE06's_mean_by_the_metals": {"Ga2": "1.52 at 6 sites", "GaZn": "1.60 at 6 sites"}}, "log10 of the rate per second of the lowest hop found at charge +1 (F moves to another place), at 100 °C": {"sites": 16, "mean": {"r²SCAN": -7.7, "HSE06": -8.0, "DD-PBE0": -8.4, "HISS": -9.5, "HSE06, relaxed": -8.1}, "standard_deviation": {"r²SCAN": 5.0, "HSE06": 4.8, "DD-PBE0": 4.6, "HISS": 4.7, "HSE06, relaxed": 4.8}}, "log10 of the rate per second of the lowest hop found at charge +1 (F moves to another place), at 250 °C": {"sites": 16, "mean": {"r²SCAN": -1.8, "HSE06": -2.0, "DD-PBE0": -2.3, "HISS": -3.0, "HSE06, relaxed": -2.0}, "standard_deviation": {"r²SCAN": 3.6, "HSE06": 3.4, "DD-PBE0": 3.3, "HISS": 3.3, "HSE06, relaxed": 3.4}}, "log10 of the rate per second of the lowest hop found at charge +1 (F moves to another place), at 400 °C": {"sites": 16, "mean": {"r²SCAN": 1.5, "HSE06": 1.3, "DD-PBE0": 1.1, "HISS": 0.5, "HSE06, relaxed": 1.3}, "standard_deviation": {"r²SCAN": 2.8, "HSE06": 2.7, "DD-PBE0": 2.6, "HISS": 2.6, "HSE06, relaxed": 2.7}}}